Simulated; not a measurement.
{"title": "Mg dissolved in Ta₅N₆", "series": ["Guests in Ta₅N₆, between the sites", "Guests in Ta₅N₆, on the Ta site", "Mg in conducting nitrides, between the sites", "Mg in conducting nitrides, on a metal's site"], "method": "Plane-wave PAW DFT in our DFT code, in a neutral periodic cell of the ideal crystal, of fixed size, at 0 K, with no zero-point energy or spin–orbit coupling. The learned potentials PET-MAD-S 1.6 and PET-OMat-S 1.0 proposed starting structures, and give none of the values. r²SCAN relaxed them with quicker settings: a 2×2×1 k-mesh, a smearing of 0.2 eV, coarser grids, larger cores for a host's late metals, and plane waves that fade out around 390 eV. r²SCAN's energies are single points at those structures, on a 7×7×3 mesh (interpolated from a coarser one) with that cutoff at 510 eV and a search for lower electronic and magnetic states, and are extrapolated from a smearing of 0.1 eV to none. PBEsol, RPBE and optB86b-vdW gave single points on the coarse mesh, with spin only where r²SCAN has moments and with those structures stretched to each one's own lattice, and take r²SCAN's correction for the mesh. Tantalum has 13 valence electrons.", "definitions": "A solution energy is that of putting one guest atom in the crystal, and is positive where that costs energy. The guest comes from hexagonal close-packed Mg. A removed host atom joins its own pure element (body-centred cubic Ta; N₂ gas), so energies for different sites aren't for one equilibrium. A relaxation volume is by how much the defect would swell the crystal at a fixed shape (which the bulk modulus also assumes), from the cell's pressure. The strain energy is roughly what that swelling would take off the solution energy, and hasn't been taken off.", "known_errors": "These solution energies haven't been checked against measurements. In tests, a final mesh 1.6 times as dense moved 9 solution energies by 0.03 eV on average (0.9% of their size, and 0.06 eV at most). Cells of twice the size moved 15 solution energies by 0.05 eV on average (1.4% of their size, and 0.19 eV at most). VASP in our DFT code's place moved 9 solution energies by 0.01 eV on average (0.3% of their size, and 0.03 eV at most).", "host": {"name": "Ta₅N₆", "structure": "Nb₅N₆ type, with ordered metal vacancies", "space_group": "P6_3/mcm (193)", "r²SCAN lattice constants, Å": [5.186, 5.186, 10.42], "r²SCAN bulk modulus, GPa": 306, "supercell": "176 sites, at least 10.37 Å from their images", "formation energy, eV per atom": {"r²SCAN": -1.3, "PBEsol": -1.31, "RPBE": -0.93, "optB86b-vdW": -1.3}, "r²SCAN mean Bader charges, e": {"Ta": 2.05, "N": -1.71}}, "sites": {"on the Ta site": {"solution energy, eV": {"against pure Ta": {"r²SCAN": -1.54, "PBEsol": -0.86, "RPBE": -1.24, "optB86b-vdW": -1.13}}, "agreement": "r²SCAN, PBEsol, RPBE and optB86b-vdW put it from -1.54 to -0.86 eV, a spread of 44% of r²SCAN's value.", "in r²SCAN": {"guest's nearest atoms' distances, Å": {"N": [2.14, 2.14, 2.14, 2.14, 2.14, 2.14]}, "guest's Bader charge, e": 1.73, "guest's Bader volume, Å³": 4.3, "guest's moment, μB": 0.0, "relaxation volume, Å³": -1.4, "those distances in the perfect crystal, Å": {"N": [2.13, 2.13, 2.13, 2.13, 2.13, 2.13]}, "guest's distance from the site, Å": 0.0, "largest move of a host atom, Å": 0.1, "strain energy of the fixed cell, eV": 0.0, "atoms around the guest (x y z from it, Å)": "N -1.71 0.06 -1.28; N -0.91 1.45 1.28; N -0.80 -1.52 1.28; N 0.91 1.45 -1.28; N 0.80 -1.52 -1.28; N 1.71 0.06 1.28; Ta 0.00 -2.89 0.00; Ta 2.51 1.45 0.00; Ta -2.51 1.45 0.00; Ta -0.83 1.54 -2.59; Ta -1.75 -0.05 2.60; Ta -0.92 -1.49 -2.59; Ta 0.83 1.54 2.59; Ta 1.75 -0.05 -2.59; Ta 0.92 -1.49 2.60", "each Wyckoff site's energy over the lowest, with the quicker settings, eV": [["4d", 0.0], ["6g", 2.27]]}}, "added, as an interstitial": {"solution energy, eV": {"r²SCAN": -0.25, "PBEsol": -0.26, "RPBE": 0.18, "optB86b-vdW": -0.37}, "agreement": "r²SCAN, PBEsol, RPBE and optB86b-vdW put it from -0.37 to 0.18 eV, a spread of 220% of r²SCAN's value, and differ on its sign.", "in r²SCAN": {"form": "The guest lies off the sites, 2.18 Å from the nearest.", "guest's nearest atoms' distances, Å": {"N": [2.14, 2.14, 2.15, 2.15, 2.15, 2.15]}, "guest's Bader charge, e": 1.73, "guest's Bader volume, Å³": 4.3, "guest's moment, μB": 0.0, "relaxation volume, Å³": 4.6, "atoms around the guest (x y z from it, Å)": "N -0.87 -1.51 1.24; N 0.87 1.51 -1.24; N -1.75 -0.01 -1.25; N -0.87 1.52 1.25; N 1.75 0.01 1.25; N 0.87 -1.52 -1.25; Ta 0.01 -3.10 0.00; Ta -2.68 -1.54 0.00; Ta 2.68 1.54 0.00; Ta 0.00 3.10 0.00; Ta -0.85 1.45 -2.64; Ta -1.68 0.01 2.64; Ta 1.68 -0.01 -2.64; Ta 0.85 -1.45 2.64; Ta -2.72 1.57 0.00; Ta 2.72 -1.57 0.00; Ta -0.85 -1.48 -2.64; Ta 0.85 1.48 2.64", "strain energy of the fixed cell, eV": 0.01}}}, "notes_on_the_results": {"doubts": ["In r²SCAN this ideal crystal would gain by forming vacancies at any chemical potentials, so a real one probably differs from it, and nothing is given for an equilibrium."]}, "run_times": ["r²SCAN relaxation of the perfect supercell, in our DFT code (176 atoms): 78 s on 16 vCPUs (AMD EPYC).", "r²SCAN single points at the full cutoff, on the fine mesh with a search for lower electronic states, and on the coarse mesh, in our DFT code (176 atoms): 936 s on 32 vCPUs (Intel Xeon).", "single points in PBEsol, RPBE, optB86b-vdW, in our DFT code (176 atoms): 136 s on 8 vCPUs (AMD EPYC).", "relaxations of a reference crystal or molecule in each functional, in our DFT code, 8 runs (1 to 22 atoms): 5 to 45 s each on 8 vCPUs (AMD EPYC).", "a search for single sites' forms with the learned potential PET-MAD-S 1.6, which only proposes structures (176 atoms): 239 s on 4 vCPUs (AMD EPYC).", "r²SCAN relaxations of one site, in our DFT code (176 atoms): 246 s on 8 vCPUs (Intel Xeon 6975P-C).", "r²SCAN single points at the full cutoff, on the fine mesh with a search for lower electronic states, and on the coarse mesh, in our DFT code, 6 runs (176 to 177 atoms): 40 to 61 s each on one H100.", "single points in PBEsol, RPBE, optB86b-vdW, in our DFT code, 2 runs (176 to 177 atoms): 12 to 29 s each on one H100.", "a search for forms and paths with the learned potential PET-MAD-S 1.6, which only proposes structures (177 atoms): 6,074 s on 8 vCPUs (AMD EPYC).", "a stretch of the search for the lowest path, which is many r²SCAN relaxations and elastic bands, in our DFT code, 2 runs (177 atoms): 261 to 618 s each on one H100.", "a search for forms and paths with the learned potential PET-OMat-S 1.0, which only proposes structures (177 atoms): 1,867 s on 8 vCPUs (Intel Xeon)."]}